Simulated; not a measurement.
{"formula": "Sr3Au8In3", "space_group": "C2/m", "property": "Bader charges", "method": {"name": "r²SCAN, with Bader's analysis of the density", "program": "our DFT code", "known_error": "In our tests on over 100 crystals, our DFT code's and VASP's mean charges of an element differed by 0.01 e in the median, and by about 0.3 e at most, in perchlorates, where our DFT code's match a calculation with all the electrons."}, "notes": ["Sites are numbered by element in the order of the structure's list, and are given only where an element's atoms differ by 0.05 e or more.", "A Bader charge is not an oxidation state: in a salt it's usually smaller, and in an alloy it also counts how the atoms share the space.", "Our own script averages the atoms' charges, and gives any maximum of the density on a bond between two like atoms of a non-metal or metalloid to those atoms.", "Electrons between the atoms, as in an electride, count as an atom's unless the density has a maximum there.", "The values leave out spin–orbit coupling."], "structure": {"cell": {"a": 17.148, "b": 4.577, "c": 9.786, "beta": 120.28}, "sites": [["Sr", "2a", 0, 0, 0], ["Sr", "4i", 0.301, 0, 0.3546], ["Au", "4i", 0.112, 0, 0.3737], ["Au", "4i", 0.1319, 0, 0.8235], ["Au", "4i", 0.3567, 0, 0.7505], ["Au", "4i", 0.4881, 0, 0.2963], ["In", "2c", 0, 0, 0.5], ["In", "4i", 0.32, 0, 0.9888]], "relaxed_in": "r²SCAN", "starting_structure": "a guess, made by putting other elements into another crystal's structure, and relaxing or resizing it with learned potentials"}, "values": {"mean_charges_e": {"Sr": 1.47, "Au": -0.76, "In": 0.55}, "charges_of_unlike_sites_e": {"Au1": -0.72, "Au2": -0.93, "Au3": -0.82, "Au4": -0.55, "In1": 0.62, "In2": 0.51}, "mean_basin_volumes_Å3": {"Sr": 19.1, "Au": 26.5, "In": 20.7}}, "ground_state": {"method": "r²SCAN", "program": "our DFT code", "energy_above_hull_meV_per_atom": 2, "magnetic_order": "none"}, "run_times": {"this_property": ["Our DFT code, r²SCAN single point with Bader charges (14 atoms, 288 k-points): 24 s on 16 vCPUs (AMD EPYC)."]}}